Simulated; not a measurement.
{"material": "F-43m AlSb(110) on P6₃/mmc SrCuAs(10-10)", "family": "junctions of semiconductors and insulators", "design": {"substrate": "SrCuAs", "film": "AlSb", "fit": 1}, "method": "One abrupt interface between two stoichiometric slabs in vacuum, at 0 K, with the film strained to the substrate. Indices are on the axes of each space group's standard setting. Each crystal was relaxed beforehand in r²SCAN+rVV10 in VASP. The learned potential PET-MAD ranked its faces and endings, and with D3 chose the arrangement, and but for magnetic metals and some other magnets set the film's thinning and inner displacements and each slab's far face, which DFT holds as they are. r²SCAN+rVV10 in our DFT code (PAW, 480 eV, dipole correction) relaxed up to 6 Å on each side of the interface, and the same atoms of each slab alone, for up to three pairs of endings. The values are those of the pair with the highest work of separation less the cost of its two cuts, which is the potential's less what the bare slabs gain in DFT. Band edges are those of the unstrained bulk crystals in HSE06, plus any spin–orbit shift from r²SCAN in VASP, lined up by the atoms' potentials in each slab's middle, and followed to the interface along any field there.", "check_against_measurements": {"summary": "The valence offsets were compared with published measurements on 103 pairs, whatever face was measured, and the conduction offsets on 40, many of them derived from measured gaps. They were 0.91 and 0.93 eV off (root mean square). Half of the valence offsets were within 0.38 eV, but 19 missed by over 1 eV, and the worst by 3.9 eV. Sorted afterwards, those with a face that is said to be made neutral by a partly filled plane, or with a warning of a field, did no better than predicting no change, and those with a gap of over 6 eV were about 1.2 eV off. The work and the dipole are unchecked. About a fifth of the library was added after this comparison: most of its magnets, ordered alloys and semimetals, every crystal of over 24 atoms, and those with Pr, Nd or a noble gas.", "properties": {"valence offset": {"bar": "missed, with a mean error in a change of 0.92 eV, against a bar of 0.35 and 1.76 for predicting no change", "least_change_taken_as_resolved": "0.95 eV"}, "conduction offset": {"bar": "missed, with a mean error in a change of 0.70 eV, against a bar of 0.35 and 1.42 for predicting no change", "least_change_taken_as_resolved": "0.95 eV"}}}, "known_limit": "Our DFT code often warns that a k-mesh, which is shifted off Γ, lacks the crystal's symmetry. For 107 bulk crystals with that warning, the HSE06 gaps were within 0.1 eV of VASP's. Its effect on the slabs is untested.", "warnings": ["Nothing tests how far the two crystals would react in time, or whether this interface could be grown. Other faces, endings or oxygen contents can give very different values."], "substrate": {"formula": "SrCuAs", "space_group": "P6_3/mmc", "lattice_lengths_A": [4.242, 4.242, 8.512], "face": "(10-10)", "cells_in_the_ending": 1, "outer_planes_before_relaxing": "Cu, As at 1.2 Å, Sr₂ at 2.4 Å", "on_the_relaxed_bare_face": "each element's outermost atom lies at a depth of 0.0 Å for Cu, 0.8 Å for As and 2.1 Å for Sr", "hse06_gap_eV": 0.52, "r2scan_rvv10_gap_without_spin_orbit_coupling_eV": 0.11, "spin_orbit_coupling_included": true, "bare_ionisation_energy_eV": 3.52, "bare_electron_affinity_eV": 3.0}, "film": {"formula": "AlSb", "space_group": "F-43m", "lattice_lengths_A": [6.165, 6.165, 6.165], "face": "(110)", "cells_in_the_ending": 1, "outer_planes_before_relaxing": "AlSb, AlSb at 2.2 Å", "on_the_relaxed_bare_face": "each element's outermost atom lies at a depth of 0.0 Å for Sb and 0.8 Å for Al", "note": "The lattice lengths are the unstrained crystal's, and the bare levels the strained film's.", "hse06_gap_eV": 1.55, "r2scan_rvv10_gap_without_spin_orbit_coupling_eV": 1.45, "spin_orbit_coupling_included": true, "bare_ionisation_energy_eV": 5.08, "bare_electron_affinity_eV": 3.53}, "fit": "4 cells of AlSb(110) on 3 of SrCuAs(10-10), with [1-10] along [0001], in 108.3 Å² and 196 atoms; the film is strained by +3.2% and −2.4% in the plane and −0.7% along its normal", "values": {"valence_offset_eV": -1.07, "conduction_offset_eV": -0.04, "work_of_separation_J_per_m2": 0.7, "shortest_distance_across_A": 2.29, "interface_dipole_eV": 0.49, "alignment": "between types I and II, as the two conduction edges are nearly level"}, "standard_errors": {}, "definitions": {"valence_offset_eV": "The film's valence edge less the substrate's.", "conduction_offset_eV": "The film's conduction edge less the substrate's.", "work_of_separation_J_per_m2": "The energy to part the interface into two relaxed slabs, with the film still strained.", "shortest_distance_across_A": "The shortest distance between an atom of the substrate and one of the film.", "interface_dipole_eV": "How far joining raises the film's levels against the substrate's, from where a common vacuum level puts them."}, "search": ["the learned potential PET-MAD, with D3's dispersion, relaxed 32 placings, and has a work of separation of 0.77 J/m² for this one", "SrCuAs ends, before relaxing and in one cell of its face, in Cu, As at 1.2 Å, Sr₂ at 2.4 Å", "AlSb ends, before relaxing and in one cell of its face, in AlSb, AlSb at 2.2 Å"], "other_endings": [], "bonding": "shortest distance across 2.29 Å (Al–Cu, the film's atom first); contacts within 1.17 times their covalent radii and 0.7 Å of both atoms' shortest: Al–Cu 2.8 per nm² at 2.29–2.64 Å, Al–As 1.8 per nm² at 2.60–2.65 Å, Sb–Cu 4.6 per nm² at 2.63–3.08 Å", "structure": {"cell_A": [[0.0, 8.512, 0.0], [-12.726, 0.0, 0.0], [0.0, 0.0, 60.48]], "symbols": "Cu As Sr Sr Cu As Cu As Sr Sr Cu As Cu As Sr Sr Cu As Cu As Sr Sr Cu As Cu As Sr Sr Cu As Cu As Sr Sr As Cu Cu As Sr Sr Cu As Cu As Sr Sr Cu As Cu As Sr Sr Cu As Cu As Sr Sr Cu As Cu As Sr Sr Cu As Cu As Sr Sr As Cu Cu As Sr Sr Cu As Cu As Sr Sr Cu As Cu As Sr Sr Cu As Cu As Sr Sr Cu As Cu As Sr Sr Cu As Cu As Sr Sr As Cu Al Sb Al Sb Al Sb Al Sb Al Sb Al Sb Al Sb Al Sb Al Sb Al Sb Al Sb Al Sb Al Sb Al Sb Al Sb Al Sb Al Sb Al Sb Al Sb Al Sb Al Sb Al Sb Al Sb Al Sb Al Sb Al Sb Al Sb Al Sb Al Sb Al Sb Al Sb Al Sb Al Sb Al Sb Al Sb Al Sb Al Sb Al Sb Al Sb Al Sb Al Sb Al Sb Al Sb Al Sb", "substrate_atoms": 108, "positions_from_the_learned_potential_A": [[-6.36, 6.38, 7.33], [-8.48, 6.38, 8.16], [-6.36, 0.02, 9.43], [-6.36, 4.23, 9.43], [-4.24, 6.38, 10.6], [-4.24, 2.13, 10.56], [-6.36, 2.13, 11.82], [-6.36, 6.38, 11.81], [-8.48, 0.0, 13.04], [-8.48, 4.26, 13.04], [-6.36, 6.38, 14.27], [-6.36, 2.13, 14.27], [-8.48, 2.13, 15.49], [-8.48, 6.38, 15.49], [-6.36, 0.0, 16.72], [-6.36, 4.26, 16.72], [-4.24, 6.38, 17.94], [-4.24, 2.13, 17.94], [-6.36, 2.13, 19.17], [-6.36, 6.38, 19.17], [-8.48, 0.0, 20.39], [-8.48, 4.26, 20.39], [-6.36, 6.38, 21.61], [-6.36, 2.13, 21.61], [-8.48, 2.13, 22.84], [-8.48, 6.38, 22.84], [-6.36, 8.5, 24.08], [-6.37, 4.27, 24.08], [-4.25, 6.38, 25.3], [-4.25, 2.13, 25.29], [-6.36, 2.13, 26.5], [-6.37, 6.38, 26.55], [-8.51, 8.44, 27.84], [-8.51, 4.32, 27.83], [-6.39, 2.12, 28.95], [-8.57, 2.15, 29.96], [-2.12, 6.38, 7.33], [-4.24, 6.38, 8.16], [-2.12, 0.02, 9.43], [-2.12, 4.23, 9.43], [-0.0, 6.38, 10.6], [-12.72, 2.13, 10.56], [-2.12, 2.13, 11.82], [-2.12, 6.38, 11.81], [-4.24, 0.0, 13.04], [-4.24, 4.26, 13.04], [-2.12, 6.38, 14.27], [-2.12, 2.13, 14.27], [-4.24, 2.13, 15.49], [-4.24, 6.38, 15.49], [-2.12, 0.0, 16.72], [-2.12, 4.26, 16.72], [-0.0, 6.38, 17.94], [-0.0, 2.13, 17.94], [-2.12, 2.13, 19.17], [-2.12, 6.38, 19.17], [-4.24, 0.0, 20.39], [-4.24, 4.26, 20.39], [-2.12, 6.38, 21.61], [-2.12, 2.13, 21.61], [-4.24, 2.13, 22.84], [-4.24, 6.38, 22.84], [-2.13, 8.49, 24.04], [-2.13, 4.27, 24.04], [-12.72, 6.38, 25.27], [-12.72, 2.13, 25.22], [-2.11, 2.13, 26.36], [-2.12, 6.38, 26.49], [-4.2, 8.44, 27.78], [-4.19, 4.33, 27.78], [-1.99, 2.13, 28.68], [-4.03, 2.13, 29.76], [-10.6, 6.38, 7.33], [-0.0, 6.38, 8.16], [-10.6, 0.02, 9.43], [-10.6, 4.23, 9.43], [-8.49, 6.38, 10.6], [-8.48, 2.13, 10.56], [-10.6, 2.13, 11.82], [-10.61, 6.38, 11.81], [-12.73, 0.0, 13.04], [-12.73, 4.26, 13.04], [-10.6, 6.38, 14.27], [-10.6, 2.13, 14.27], [-12.73, 2.13, 15.49], [-12.73, 6.38, 15.49], [-10.6, 0.0, 16.72], [-10.6, 4.26, 16.72], [-8.48, 6.38, 17.94], [-8.48, 2.13, 17.94], [-10.6, 2.13, 19.17], [-10.6, 6.38, 19.17], [-12.73, 0.0, 20.39], [-12.73, 4.26, 20.39], [-10.6, 6.38, 21.61], [-10.6, 2.13, 21.61], [-12.73, 2.13, 22.84], [-12.73, 6.38, 22.84], [-10.59, 8.49, 24.05], [-10.59, 4.28, 24.05], [-8.48, 6.38, 25.31], [-8.47, 2.13, 25.32], [-10.63, 2.13, 26.38], [-10.61, 6.38, 26.52], [-0.02, 8.46, 27.66], [-0.02, 4.3, 27.67], [-10.73, 2.12, 28.74], [-0.09, 2.12, 30.06], [-4.69, 6.37, 52.34], [-3.4, 8.5, 53.15], [-2.02, 8.5, 50.85], [-0.42, 6.37, 50.73], [-5.16, 6.36, 48.59], [-3.54, 8.49, 48.62], [-1.99, 8.48, 46.44], [-0.39, 6.36, 46.44], [-5.17, 6.36, 44.27], [-3.57, 8.48, 44.27], [-1.99, 8.48, 42.11], [-0.39, 6.36, 42.11], [-5.17, 6.36, 39.95], [-3.57, 8.48, 39.95], [-1.99, 8.48, 37.78], [-0.39, 6.36, 37.78], [-4.99, 6.36, 35.77], [-3.45, 0.01, 35.56], [-2.01, 0.04, 33.25], [-0.46, 6.37, 33.4], [-5.07, 6.39, 32.0], [-3.74, 8.44, 31.21], [-11.06, 6.37, 52.34], [-9.76, 8.5, 53.15], [-8.39, 8.5, 50.85], [-6.78, 6.37, 50.73], [-11.52, 6.36, 48.59], [-9.91, 8.49, 48.62], [-8.35, 8.48, 46.44], [-6.75, 6.36, 46.44], [-11.53, 6.36, 44.27], [-9.93, 8.48, 44.27], [-8.35, 8.48, 42.11], [-6.75, 6.36, 42.11], [-11.53, 6.36, 39.95], [-9.93, 8.48, 39.95], [-8.35, 8.48, 37.78], [-6.75, 6.36, 37.78], [-11.61, 6.37, 35.61], [-10.05, 8.51, 35.68], [-8.35, 8.47, 33.69], [-6.81, 6.37, 33.88], [-10.99, 6.38, 31.96], [-9.41, 8.35, 31.29], [-4.69, 2.12, 52.34], [-3.4, 4.24, 53.15], [-2.02, 4.24, 50.85], [-0.42, 2.11, 50.73], [-5.16, 2.11, 48.59], [-3.54, 4.24, 48.62], [-1.99, 4.23, 46.44], [-0.39, 2.1, 46.44], [-5.17, 2.1, 44.27], [-3.57, 4.23, 44.27], [-1.99, 4.23, 42.11], [-0.39, 2.1, 42.11], [-5.17, 2.1, 39.95], [-3.57, 4.23, 39.95], [-1.99, 4.23, 37.78], [-0.39, 2.1, 37.78], [-5.07, 2.11, 35.69], [-3.45, 4.21, 35.56], [-2.01, 4.19, 33.25], [-0.33, 2.11, 33.02], [-5.49, 2.13, 31.51], [-3.75, 4.33, 31.22], [-11.06, 2.12, 52.34], [-9.76, 4.24, 53.15], [-8.39, 4.24, 50.85], [-6.78, 2.11, 50.73], [-11.52, 2.11, 48.59], [-9.91, 4.24, 48.62], [-8.35, 4.23, 46.44], [-6.75, 2.1, 46.44], [-11.53, 2.1, 44.27], [-9.93, 4.23, 44.27], [-8.35, 4.23, 42.11], [-6.75, 2.1, 42.11], [-11.53, 2.1, 39.95], [-9.93, 4.23, 39.95], [-8.35, 4.23, 37.78], [-6.75, 2.1, 37.78], [-11.67, 2.11, 35.49], [-10.05, 4.22, 35.68], [-8.34, 4.27, 33.69], [-6.84, 2.11, 33.71], [-10.77, 2.12, 31.36], [-9.41, 4.41, 31.3]], "relaxed_positions_A": [[-6.36, 6.38, 7.33], [-8.48, 6.38, 8.16], [-6.36, 0.02, 9.43], [-6.36, 4.23, 9.43], [-4.24, 6.38, 10.6], [-4.24, 2.13, 10.56], [-6.36, 2.13, 11.82], [-6.36, 6.38, 11.81], [-8.48, 0.0, 13.04], [-8.48, 4.26, 13.04], [-6.36, 6.38, 14.27], [-6.36, 2.13, 14.27], [-8.48, 2.13, 15.49], [-8.48, 6.38, 15.49], [-6.36, 0.0, 16.72], [-6.36, 4.26, 16.72], [-4.24, 6.38, 17.94], [-4.24, 2.13, 17.94], [-6.36, 2.13, 19.17], [-6.36, 6.38, 19.17], [-8.48, 0.0, 20.39], [-8.48, 4.26, 20.39], [-6.36, 6.38, 21.61], [-6.36, 2.13, 21.61], [-8.48, 2.13, 22.84], [-8.48, 6.38, 22.84], [-6.36, 8.5, 24.08], [-6.36, 4.27, 24.08], [-4.25, 6.38, 25.29], [-4.25, 2.13, 25.3], [-6.35, 2.13, 26.5], [-6.36, 6.38, 26.56], [-8.49, 8.44, 27.81], [-8.49, 4.33, 27.81], [-6.37, 2.12, 28.96], [-8.55, 2.13, 29.97], [-2.12, 6.38, 7.33], [-4.24, 6.38, 8.16], [-2.12, 0.02, 9.43], [-2.12, 4.23, 9.43], [-0.0, 6.38, 10.6], [-12.72, 2.13, 10.56], [-2.12, 2.13, 11.82], [-2.12, 6.38, 11.81], [-4.24, 0.0, 13.04], [-4.24, 4.26, 13.04], [-2.12, 6.38, 14.27], [-2.12, 2.13, 14.27], [-4.24, 2.13, 15.49], [-4.24, 6.38, 15.49], [-2.12, 0.0, 16.72], [-2.12, 4.26, 16.72], [0.0, 6.38, 17.94], [0.0, 2.13, 17.94], [-2.12, 2.13, 19.17], [-2.12, 6.38, 19.17], [-4.24, 0.0, 20.39], [-4.24, 4.26, 20.39], [-2.12, 6.38, 21.61], [-2.12, 2.13, 21.61], [-4.24, 2.13, 22.84], [-4.24, 6.38, 22.84], [-2.13, 8.5, 24.05], [-2.13, 4.27, 24.05], [-12.72, 6.38, 25.26], [-12.72, 2.13, 25.22], [-2.1, 2.13, 26.35], [-2.11, 6.38, 26.49], [-4.18, 8.44, 27.77], [-4.18, 4.33, 27.77], [-1.98, 2.13, 28.68], [-4.0, 2.13, 29.79], [-10.6, 6.38, 7.33], [-0.0, 6.38, 8.16], [-10.6, 0.02, 9.43], [-10.6, 4.23, 9.43], [-8.49, 6.38, 10.6], [-8.48, 2.13, 10.56], [-10.6, 2.13, 11.82], [-10.61, 6.38, 11.81], [-12.73, 0.0, 13.04], [-12.73, 4.26, 13.04], [-10.6, 6.38, 14.27], [-10.6, 2.13, 14.27], [-12.73, 2.13, 15.49], [-12.73, 6.38, 15.49], [-10.6, 0.0, 16.72], [-10.6, 4.26, 16.72], [-8.48, 6.38, 17.94], [-8.48, 2.13, 17.94], [-10.6, 2.13, 19.17], [-10.6, 6.38, 19.17], [-12.73, 0.0, 20.39], [-12.73, 4.26, 20.39], [-10.6, 6.38, 21.61], [-10.6, 2.13, 21.61], [-12.73, 2.13, 22.84], [-12.73, 6.38, 22.84], [-10.59, 8.49, 24.05], [-10.59, 4.28, 24.05], [-8.47, 6.38, 25.3], [-8.47, 2.13, 25.34], [-10.63, 2.13, 26.37], [-10.6, 6.38, 26.52], [-0.01, 8.45, 27.66], [-0.01, 4.32, 27.66], [-10.71, 2.13, 28.74], [-0.07, 2.13, 30.0], [-4.71, 6.39, 52.38], [-3.41, 8.51, 53.19], [-2.04, 8.51, 50.89], [-0.43, 6.39, 50.77], [-5.17, 6.38, 48.63], [-3.56, 8.51, 48.66], [-2.01, 8.5, 46.48], [-0.4, 6.37, 46.48], [-5.19, 6.37, 44.32], [-3.58, 8.5, 44.32], [-2.01, 8.5, 42.15], [-0.4, 6.37, 42.15], [-5.19, 6.37, 39.99], [-3.58, 8.5, 39.99], [-2.01, 8.5, 37.82], [-0.4, 6.37, 37.82], [-5.02, 6.37, 35.78], [-3.46, 0.01, 35.59], [-2.03, 0.04, 33.27], [-0.45, 6.37, 33.41], [-5.05, 6.38, 32.02], [-3.74, 8.45, 31.23], [-11.07, 6.39, 52.38], [-9.78, 8.51, 53.19], [-8.4, 8.51, 50.89], [-6.79, 6.39, 50.77], [-11.54, 6.38, 48.63], [-9.92, 8.51, 48.66], [-8.37, 8.5, 46.48], [-6.76, 6.37, 46.48], [-11.55, 6.37, 44.32], [-9.95, 8.5, 44.32], [-8.37, 8.5, 42.15], [-6.76, 6.37, 42.15], [-11.55, 6.37, 39.99], [-9.95, 8.5, 39.99], [-8.37, 8.5, 37.82], [-6.76, 6.37, 37.82], [-11.61, 6.37, 35.64], [-10.06, 8.52, 35.72], [-8.39, 8.47, 33.69], [-6.84, 6.38, 33.87], [-10.98, 6.38, 31.95], [-9.42, 8.35, 31.27], [-4.71, 2.13, 52.38], [-3.41, 4.26, 53.19], [-2.04, 4.26, 50.89], [-0.43, 2.13, 50.77], [-5.17, 2.12, 48.63], [-3.56, 4.25, 48.66], [-2.01, 4.24, 46.48], [-0.4, 2.11, 46.48], [-5.19, 2.12, 44.32], [-3.58, 4.24, 44.32], [-2.01, 4.24, 42.15], [-0.4, 2.11, 42.15], [-5.19, 2.12, 39.99], [-3.58, 4.24, 39.99], [-2.01, 4.24, 37.82], [-0.4, 2.11, 37.82], [-5.1, 2.11, 35.71], [-3.46, 4.21, 35.59], [-2.03, 4.19, 33.27], [-0.33, 2.12, 33.07], [-5.55, 2.12, 31.48], [-3.74, 4.31, 31.24], [-11.07, 2.13, 52.38], [-9.78, 4.26, 53.19], [-8.4, 4.26, 50.89], [-6.79, 2.13, 50.77], [-11.54, 2.12, 48.63], [-9.92, 4.25, 48.66], [-8.37, 4.24, 46.48], [-6.76, 2.11, 46.48], [-11.55, 2.12, 44.32], [-9.95, 4.24, 44.32], [-8.37, 4.24, 42.15], [-6.76, 2.11, 42.15], [-11.55, 2.12, 39.99], [-9.95, 4.24, 39.99], [-8.37, 4.24, 37.82], [-6.76, 2.11, 37.82], [-11.7, 2.11, 35.52], [-10.06, 4.22, 35.72], [-8.38, 4.27, 33.69], [-6.86, 2.12, 33.72], [-10.8, 2.12, 31.34], [-9.41, 4.4, 31.27]], "largest_force_eV_per_A": 0.067}, "run_times": ["structure search with the learned potential PET-MAD and D3 (196 atoms): 237 s on 16 vCPUs (Intel Xeon).", "r²SCAN+rVV10 potentials and edges of a bulk crystal in our DFT code, 2 runs (2 to 6 atoms): 8 s each on 16 vCPUs (AMD EPYC).", "HSE06 band edges of a bulk crystal in our DFT code, 2 runs (2 to 6 atoms): 10 to 15 s each on 16 vCPUs (AMD EPYC).", "r²SCAN+rVV10 relaxation of a slab in our DFT code, 3 runs (88 to 196 atoms): 51 to 688 s each on 16 vCPUs (AMD EPYC).", "r²SCAN+rVV10 single point of a slab in our DFT code, 3 runs (88 to 196 atoms): 62 to 727 s each on 16 vCPUs (AMD EPYC)."]}